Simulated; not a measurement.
{"material": "Cmce BaSiN₂(010) on Fm-3m CaF₂(110)", "family": "junctions of semiconductors and insulators", "design": {"substrate": "CaF2", "film": "BaSiN2", "fit": 1}, "method": "One abrupt interface between two stoichiometric slabs in vacuum, at 0 K, with the film strained to the substrate. Indices are on the axes of each space group's standard setting. Each crystal was relaxed beforehand in r²SCAN+rVV10 in VASP. The learned potential PET-MAD ranked its faces and endings, and with D3 chose the arrangement, and but for magnetic metals and some other magnets set the film's thinning and inner displacements and each slab's far face, which DFT holds as they are. r²SCAN+rVV10 in our DFT code (PAW, 480 eV, dipole correction) relaxed up to 6 Å on each side of the interface, and the same atoms of each slab alone, for up to three pairs of endings. The values are those of the pair with the highest work of separation less the cost of its two cuts, which is the potential's less what the bare slabs gain in DFT. Band edges are those of the unstrained bulk crystals in HSE06, plus any spin–orbit shift from r²SCAN in VASP, lined up by the atoms' potentials in each slab's middle, and followed to the interface along any field there.", "check_against_measurements": {"summary": "The valence offsets were compared with published measurements on 103 pairs, whatever face was measured, and the conduction offsets on 40, many of them derived from measured gaps. They were 0.91 and 0.93 eV off (root mean square). Half of the valence offsets were within 0.38 eV, but 19 missed by over 1 eV, and the worst by 3.9 eV. Sorted afterwards, those with a face that is said to be made neutral by a partly filled plane, or with a warning of a field, did no better than predicting no change, and those with a gap of over 6 eV were about 1.2 eV off. The work and the dipole are unchecked. About a fifth of the library was added after this comparison: most of its magnets, ordered alloys and semimetals, every crystal of over 24 atoms, and those with Pr, Nd or a noble gas.", "properties": {"valence offset": {"bar": "missed, with a mean error in a change of 0.92 eV, against a bar of 0.35 and 1.76 for predicting no change", "least_change_taken_as_resolved": "0.95 eV"}, "conduction offset": {"bar": "missed, with a mean error in a change of 0.70 eV, against a bar of 0.35 and 1.42 for predicting no change", "least_change_taken_as_resolved": "0.95 eV"}}}, "known_limit": "Our DFT code often warns that a k-mesh, which is shifted off Γ, lacks the crystal's symmetry. For 107 bulk crystals with that warning, the HSE06 gaps were within 0.1 eV of VASP's. Its effect on the slabs is untested.", "warnings": ["Nothing tests how far the two crystals would react in time, or whether this interface could be grown. Other faces, endings or oxygen contents can give very different values."], "caution": "Some of these results are doubtful; see the notes after them.", "substrate": {"formula": "CaF2", "space_group": "Fm-3m", "lattice_lengths_A": [5.427, 5.427, 5.427], "face": "(110)", "cells_in_the_ending": 1, "outer_planes_before_relaxing": "CaF₂, CaF₂ at 1.9 Å", "on_the_relaxed_bare_face": "each element's outermost atom lies at a depth of 0.0 Å for F and 0.2 Å for Ca", "hse06_gap_eV": 9.49, "r2scan_rvv10_gap_without_spin_orbit_coupling_eV": 7.94, "spin_orbit_coupling_included": false, "bare_ionisation_energy_eV": 8.78, "bare_electron_affinity_eV": -0.71}, "film": {"formula": "BaSiN2", "space_group": "Cmce", "lattice_lengths_A": [5.599, 11.371, 7.574], "face": "(010)", "cells_in_the_ending": 1, "outer_planes_before_relaxing": "Ba₂, N₄ at 0.7 Å, Si₂ at 1.3 Å, Si₂ at 2.4 Å", "on_the_relaxed_bare_face": "each element's outermost atom lies at a depth of 0.0 Å for Ba, 0.7 Å for N and 1.2 Å for Si", "note": "The lattice lengths are the unstrained crystal's, and the bare levels the strained film's.", "hse06_gap_eV": 4.14, "r2scan_rvv10_gap_without_spin_orbit_coupling_eV": 3.4, "spin_orbit_coupling_included": true, "bare_ionisation_energy_eV": 2.04, "bare_electron_affinity_eV": -2.09}, "fit": "1 cell of BaSiN₂(010) on 2 of CaF₂(110), with [100] along [001], in 41.6 Å² and 124 atoms; the film is strained by +1.3% and −3.1% in the plane and +0.8% along its normal", "values": {"valence_offset_eV": 5.83, "conduction_offset_eV": 0.47, "work_of_separation_J_per_m2": 0.63, "shortest_distance_across_A": 2.71, "interface_dipole_eV": -0.91, "alignment": "staggered (type II), with the lower conduction edge in CaF₂ and the higher valence edge in BaSiN₂"}, "standard_errors": {}, "definitions": {"valence_offset_eV": "The film's valence edge less the substrate's.", "conduction_offset_eV": "The film's conduction edge less the substrate's.", "work_of_separation_J_per_m2": "The energy to part the interface into two relaxed slabs, with the film still strained.", "shortest_distance_across_A": "The shortest distance between an atom of the substrate and one of the film.", "interface_dipole_eV": "How far joining raises the film's levels against the substrate's, from where a common vacuum level puts them."}, "search": ["the learned potential PET-MAD, with D3's dispersion, relaxed 32 placings, and has a work of separation of 0.87 J/m² for this one", "CaF₂ ends, before relaxing and in one cell of its face, in CaF₂, CaF₂ at 1.9 Å", "BaSiN₂ ends, before relaxing and in one cell of its face, in Ba₂, N₄ at 0.7 Å, Si₂ at 1.3 Å, Si₂ at 2.4 Å"], "other_endings": [], "bonding": "shortest distance across 2.71 Å (Ba–F, the film's atom first); contacts within 1.17 times their covalent radii and 0.7 Å of both atoms' shortest: Ba–F 9.6 per nm² at 2.71–2.85 Å, Ba–Ca 4.8 per nm² at 3.29–3.33 Å", "structure": {"cell_A": [[0.0, 5.427, 0.0], [-7.675, 0.0, 0.0], [0.0, 0.0, 56.0]], "symbols": "Ca F F Ca F F Ca F F Ca F F Ca F F Ca F F Ca F F Ca F F Ca F F Ca F F Ca F F Ca F F Ca F F Ca F F Ca F F Ca F F Ca F F Ca F F Ca F F Ca F F Ba Ba N N N N Si Si Si Si N N N N Ba Ba Ba Ba N N N N Si Si Si Si N N N N Ba Ba Ba Ba N N N N Si Si Si Si N N N N Ba Ba Ba Ba N N N N Si Si Si Si N N N N Ba Ba", "substrate_atoms": 60, "positions_from_the_learned_potential_A": [[-1.92, 2.71, 7.8], [-3.83, 4.0, 7.62], [-3.83, 1.43, 7.61], [-3.84, 5.43, 9.47], [-1.92, 1.35, 9.57], [-1.92, 4.08, 9.57], [-1.92, 2.71, 11.49], [-3.84, 4.07, 11.45], [-3.84, 1.35, 11.45], [-3.84, 0.0, 13.38], [-1.92, 1.36, 13.38], [-1.92, 4.07, 13.38], [-1.92, 2.71, 15.3], [-3.84, 4.07, 15.3], [-3.84, 1.36, 15.3], [-3.84, 0.0, 17.22], [-1.92, 1.36, 17.22], [-1.92, 4.07, 17.22], [-1.92, 2.71, 19.14], [-3.84, 4.07, 19.14], [-3.84, 1.36, 19.14], [-3.85, 0.0, 21.01], [-1.94, 1.36, 21.1], [-1.94, 4.08, 21.1], [-1.94, 2.72, 22.97], [-3.84, 4.08, 23.07], [-3.84, 1.35, 23.07], [-3.79, 0.0, 24.89], [-1.86, 1.34, 24.95], [-1.86, 4.11, 24.95], [-5.75, 2.71, 7.8], [-7.67, 4.0, 7.62], [-7.67, 1.43, 7.61], [-7.67, 5.43, 9.47], [-5.75, 1.35, 9.57], [-5.75, 4.08, 9.57], [-5.76, 2.71, 11.49], [-7.67, 4.07, 11.45], [-7.67, 1.35, 11.45], [0.0, 0.0, 13.38], [-5.76, 1.36, 13.38], [-5.76, 4.07, 13.38], [-5.76, 2.71, 15.3], [0.0, 4.07, 15.3], [-7.67, 1.36, 15.3], [-7.67, 0.0, 17.22], [-5.76, 1.36, 17.22], [-5.76, 4.07, 17.22], [-5.76, 2.71, 19.14], [-7.67, 4.07, 19.14], [0.0, 1.36, 19.14], [-7.66, 0.0, 20.98], [-5.74, 1.37, 21.12], [-5.74, 4.07, 21.12], [-5.74, 2.72, 23.05], [-0.0, 4.05, 22.94], [-0.0, 1.39, 22.93], [-0.03, 0.01, 24.62], [-5.82, 1.28, 25.01], [-5.82, 4.17, 25.01], [-5.21, 2.78, 48.38], [-2.04, 0.06, 48.39], [-2.37, 2.78, 47.61], [-4.89, 0.06, 47.61], [-7.47, 1.42, 47.56], [-7.47, 4.13, 47.56], [-0.68, 2.78, 47.05], [-6.58, 0.06, 47.05], [-2.8, 2.78, 45.89], [-4.46, 0.06, 45.89], [-3.63, 4.13, 45.28], [-3.62, 1.42, 45.29], [-1.11, 2.78, 45.33], [-6.14, 0.06, 45.33], [-6.08, 2.77, 44.57], [-1.18, 0.07, 44.57], [-5.03, 0.05, 42.64], [-2.23, 2.79, 42.64], [-2.33, 0.06, 41.89], [-4.93, 2.77, 41.88], [-7.47, 4.13, 41.89], [-7.47, 1.42, 41.89], [-0.64, 0.06, 41.31], [-6.62, 2.77, 41.31], [-2.78, 0.06, 40.17], [-4.48, 2.77, 40.17], [-3.63, 1.42, 39.6], [-3.63, 4.13, 39.6], [-1.1, 0.06, 39.6], [-6.17, 2.77, 39.6], [-6.07, 0.07, 38.85], [-1.19, 2.76, 38.85], [-5.03, 2.76, 36.91], [-2.23, 0.07, 36.91], [-2.33, 2.77, 36.16], [-4.93, 0.06, 36.15], [-7.47, 1.42, 36.16], [-7.47, 4.13, 36.16], [-0.64, 2.77, 35.58], [-6.62, 0.06, 35.58], [-2.78, 2.77, 34.44], [-4.48, 0.06, 34.44], [-3.63, 4.13, 33.87], [-3.63, 1.42, 33.87], [-1.1, 2.77, 33.87], [-6.17, 0.05, 33.87], [-6.07, 2.78, 33.12], [-1.19, 0.05, 33.12], [-5.02, 0.05, 31.18], [-2.25, 2.76, 31.13], [-2.34, 0.05, 30.42], [-4.95, 2.77, 30.43], [-7.48, 4.12, 30.52], [-7.48, 1.4, 30.5], [-0.64, 0.05, 29.88], [-6.65, 2.77, 29.89], [-2.76, 0.05, 28.68], [-4.54, 2.77, 28.68], [-3.66, 1.4, 28.17], [-3.66, 4.13, 28.14], [-1.07, 0.04, 28.16], [-6.24, 2.77, 28.2], [-6.0, 0.06, 27.53], [-1.38, 2.75, 27.25]], "relaxed_positions_A": [[-1.92, 2.71, 7.8], [-3.83, 4.0, 7.62], [-3.83, 1.43, 7.61], [-3.84, 5.43, 9.47], [-1.92, 1.35, 9.57], [-1.92, 4.08, 9.57], [-1.92, 2.71, 11.49], [-3.84, 4.07, 11.45], [-3.84, 1.35, 11.45], [-3.84, 0.0, 13.38], [-1.92, 1.36, 13.38], [-1.92, 4.07, 13.38], [-1.92, 2.71, 15.3], [-3.84, 4.07, 15.3], [-3.84, 1.36, 15.3], [-3.84, 0.0, 17.22], [-1.92, 1.36, 17.22], [-1.92, 4.07, 17.22], [-1.92, 2.71, 19.14], [-3.84, 4.07, 19.14], [-3.84, 1.36, 19.14], [-3.85, 0.0, 21.07], [-1.94, 1.35, 21.05], [-1.94, 4.08, 21.05], [-1.95, 2.71, 22.94], [-3.84, 4.08, 23.02], [-3.84, 1.34, 23.03], [-3.76, -0.0, 24.96], [-1.86, 1.35, 24.82], [-1.86, 4.09, 24.82], [-5.75, 2.71, 7.8], [-7.67, 4.0, 7.62], [-7.67, 1.43, 7.61], [-7.67, 5.43, 9.47], [-5.75, 1.35, 9.57], [-5.75, 4.08, 9.57], [-5.76, 2.71, 11.49], [-7.67, 4.07, 11.45], [-7.67, 1.35, 11.45], [0.0, 0.0, 13.38], [-5.76, 1.36, 13.38], [-5.76, 4.07, 13.38], [-5.76, 2.71, 15.3], [0.0, 4.07, 15.3], [-7.67, 1.36, 15.3], [-7.67, 0.0, 17.22], [-5.76, 1.36, 17.22], [-5.76, 4.07, 17.22], [-5.76, 2.71, 19.14], [-7.67, 4.07, 19.14], [0.0, 1.36, 19.14], [-7.66, 0.0, 21.01], [-5.74, 1.36, 21.07], [-5.74, 4.07, 21.07], [-5.73, 2.72, 23.08], [-0.01, 4.05, 22.88], [-0.01, 1.38, 22.88], [-0.05, 0.01, 24.62], [-5.83, 1.27, 24.9], [-5.82, 4.18, 24.89], [-5.2, 2.76, 48.11], [-2.03, 0.04, 48.12], [-2.36, 2.76, 47.33], [-4.88, 0.04, 47.33], [-7.46, 1.4, 47.28], [-7.46, 4.11, 47.29], [-0.67, 2.76, 46.77], [-6.57, 0.04, 46.77], [-2.79, 2.76, 45.61], [-4.45, 0.04, 45.61], [-3.63, 4.11, 45.01], [-3.61, 1.4, 45.01], [-1.1, 2.76, 45.05], [-6.13, 0.04, 45.05], [-6.07, 2.75, 44.29], [-1.17, 0.04, 44.3], [-5.02, 0.03, 42.36], [-2.22, 2.77, 42.36], [-2.32, 0.04, 41.61], [-4.93, 2.75, 41.61], [-7.46, 4.11, 41.61], [-7.46, 1.39, 41.61], [-0.63, 0.04, 41.03], [-6.61, 2.75, 41.03], [-2.77, 0.04, 39.9], [-4.47, 2.75, 39.9], [-3.62, 1.4, 39.32], [-3.62, 4.11, 39.32], [-1.09, 0.04, 39.32], [-6.16, 2.75, 39.32], [-6.06, 0.05, 38.57], [-1.19, 2.74, 38.57], [-5.02, 2.74, 36.63], [-2.22, 0.05, 36.63], [-2.32, 2.75, 35.88], [-4.93, 0.04, 35.88], [-7.46, 1.39, 35.88], [-7.46, 4.11, 35.88], [-0.63, 2.75, 35.3], [-6.61, 0.04, 35.3], [-2.77, 2.75, 34.17], [-4.47, 0.04, 34.17], [-3.62, 4.11, 33.59], [-3.62, 1.4, 33.59], [-1.09, 2.75, 33.59], [-6.16, 0.03, 33.59], [-6.06, 2.76, 32.84], [-1.19, 0.03, 32.84], [-5.01, 0.04, 30.94], [-2.23, 2.75, 30.89], [-2.33, 0.03, 30.12], [-4.91, 2.76, 30.13], [-7.46, 4.11, 30.19], [-7.46, 1.39, 30.18], [-0.64, 0.03, 29.59], [-6.62, 2.75, 29.6], [-2.75, 0.03, 28.39], [-4.52, 2.75, 28.37], [-3.64, 1.38, 27.84], [-3.64, 4.12, 27.82], [-1.06, 0.03, 27.85], [-6.22, 2.75, 27.9], [-6.01, 0.04, 27.42], [-1.34, 2.74, 27.11]], "largest_force_eV_per_A": 0.077}, "notes_on_the_results": {"warnings": ["Alone, the slab of BaSiN₂ has states deep in its gap, as a face that isn't fully reconstructed does. Its bare levels, the dipole and the work may therefore be far from a real surface's, and so may the line-up where the crystals hardly bond."]}, "run_times": ["structure search with the learned potential PET-MAD and D3 (124 atoms): 303 s on 16 vCPUs (AMD EPYC).", "r²SCAN+rVV10 potentials and edges of a bulk crystal in our DFT code, 2 runs (3 to 16 atoms): 5 to 9 s each on 16 vCPUs (AMD EPYC, Intel Xeon).", "HSE06 band edges of a bulk crystal in our DFT code, 2 runs (3 to 16 atoms): 5 to 11 s each on 16 vCPUs (Intel Xeon).", "r²SCAN+rVV10 relaxation of a slab in our DFT code (124 atoms): 888 s on 16 vCPUs (AMD EPYC).", "r²SCAN+rVV10 single point of a slab in our DFT code, 3 runs (60 to 124 atoms): 29 to 109 s each on 16 vCPUs (AMD EPYC).", "r²SCAN+rVV10 relaxation of a slab in our DFT code, 2 runs (60 to 64 atoms): 40 to 51 s each on 16 vCPUs (AMD EPYC)."]}